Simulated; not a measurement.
{"property": "nucleation of a metal on a surface: a small cluster, flat against heaped", "metal": "Pd", "atoms": 6, "substrate": "monolayer 1T-PtSe₂", "series": ["Pd clusters on monolayer 1T-PtSe₂, by the number of atoms", "Clusters of 6 atoms on monolayer 1T-PtSe₂, by the metal", "Clusters of 6 Pd atoms, by the substrate"], "slab": "It's one free-standing layer. Its cell has 48 atoms.", "method": "Plane-wave PAW DFT in our DFT code, with a dipole correction, a 2×2 k-mesh and 0.03 eV of Gaussian smearing, from which the energies are extrapolated to none. r²SCAN+rVV10 (cutoff 570 eV) chose the structures. PBEsol (420 eV) and rev-vdW-DF2 (420 eV) relaxed those again wherever they give a value, with no wider search. Each of these has its own lattice constant. HSE06+D3(BJ) (420 eV) gives single points on r²SCAN+rVV10's structures. In our DFT code each final energy had a search for lower electronic states with collinear spins, which doesn't try every magnetic order. There is no spin–orbit, zero-point or thermal term, and no vibrations were calculated. The free atom is in each method's lowest state, which needn't be the real atom's.", "search": "The learned potentials PET-MAD-S v1.6.0 and PET-OMat-S v1.0.0 (with D3) and a third one relaxed 530 random, grown and altered starts, and any that split or came within 4.3 Å of its periodic image was dropped. r²SCAN+rVV10 at 450 eV on a 1×1 k-mesh shifted off Γ began to relax 26 of their low structures, and went on with 9, of which 5 had the full settings. A potential also chose some of the relaxations' steps, but every structure here ends on DFT's own forces (at most 0.06 eV/Å, or 0.08 in the other relaxed methods).", "definitions": "A cluster is heaped if an atom sits on top of others, or stands over 1.2 Å above one and clearly further from the slab, so an upright one counts. Any other is called flat, and can be tilted, puckered or even three-dimensional. Either may be a saddle. One under which a bond of the slab has parted counts apart, as reacted. Reactions, alloying and defects weren't searched for. But for their difference, the energies are of the lower of flat and heaped, and a positive binding is a gain.", "known_errors": "This method missed our own marks against measurements. In r²SCAN+rVV10, dimers' binding on metals had a median error of 47% (0.09 eV; always guessing the measured median gives 34%), too strong in 6 of 14, with the right sign in 10 of 11 changes over 0.1 eV. Lone atoms' binding, nearly all on metals, had a median error of 26% (0.53 eV; always guessing the measured median gives 15%), too strong in 21 of 26, with the right sign in 48 of 62 changes over 0.1 eV. Whether the flat cluster of six is the lower gave the observed wetting in 50 of 59 pairs, and wrongly said 'wets' in 9 and 'does not wet' in 0, while guessing that metals alone are wetted gets 50. No nitride, silica or passivated face was among these. A search of twice the effort from another seed, on 25 random pairs of this sort, ended over 0.1 eV lower for 8 of 129 structures and as much higher for 1 (by at most 1.2 eV, or 11% of that one's binding against free atoms). It found 6 forms that the first hadn't, and missed 3. With a denser mesh (and a metal one layer thicker) or a wider sheet, the binding per atom of 12 clusters of four against free atoms moved by at most 0.09 eV (2%). Heaped less flat moved by at most 0.11 eV (10% of its mean size), but for one case whose new search missed the lowest heap, by 2.0 eV.", "doubts": ["Bulk Pd is magnetic in r²SCAN+rVV10, which the real metal isn't.", "Some of these results are doubtful; see the notes after them."], "energies_eV": {"heaped less flat, for the whole cluster (positive if flat is lower)": {"r²SCAN+rVV10": 0.21, "PBEsol": 0.18, "rev-vdW-DF2": 0.1, "HSE06+D3(BJ)": 0.56}, "binding per atom, against lone adatoms": {"r²SCAN+rVV10": 0.4, "PBEsol": 0.37, "rev-vdW-DF2": 0.35, "HSE06+D3(BJ)": 0.32}, "binding of the last atom, against a lone adatom": {"r²SCAN+rVV10": 0.62, "PBEsol": 0.54, "rev-vdW-DF2": 0.56}, "energy per atom over the bulk metal": {"r²SCAN+rVV10": 1.33, "PBEsol": 1.23, "rev-vdW-DF2": 1.22}, "binding per atom, against free atoms": {"r²SCAN+rVV10": 3.11, "PBEsol": 3.21, "rev-vdW-DF2": 2.81, "HSE06+D3(BJ)": 2.64}, "binding against two clusters, of 4 and 2 atoms": {"r²SCAN+rVV10": 0.92, "PBEsol": 0.83, "rev-vdW-DF2": 0.82, "HSE06+D3(BJ)": 0.76}, "binding against two clusters, of 3 and 3 atoms": {"r²SCAN+rVV10": 0.9, "PBEsol": 0.8, "rev-vdW-DF2": 0.81}}, "agreement_on_the_sign": {"heaped less flat, for the whole cluster (positive if flat is lower)": "all 4 methods agree", "binding per atom, against lone adatoms": "all 4 methods agree"}, "reacted_over_the_lowest_intact_in_r²SCAN+rVV10_eV": -2.65, "structures_in_r²SCAN+rVV10": {"surface_cell_ang": [[14.74, 0.0], [7.37, 12.76]], "flat": {"shape": "planar", "raised_atoms": 0, "distances_between_neighbours_ang": [2.64, 2.69, 2.7, 2.75, 2.75, 2.86, 2.86, 3.01], "each_atom's_nearest_in_the_slab_ang": ["Se 2.48, Se 2.48", "Se 2.45", "Se 2.40, Se 2.45", "Se 2.46, Se 2.56, Se 2.72", "Se 2.40, Se 2.46", "Se 2.45, Se 2.56, Se 2.76"], "heights_over_the_clean_slab's_highest_atom_but_H_ang": [1.63, 1.97, 1.51, 1.44, 1.52, 1.45], "largest_move_of_a_slab_atom_but_H_ang": 0.18, "bader_charge_e": 0.23, "atoms'_Hirshfeld_moments_muB": [0.0, 0.0, 0.0, 0.0, 0.0, 0.0], "moment_of_the_cell_muB": 0.0, "highest_filled_and_lowest_empty_level_on_the_mesh_from_the_vacuum_eV": [-4.94, -4.52], "binding_within_the_cluster_lifted_off_and_frozen_eV": 9.63, "binding_of_that_frozen_cluster_to_the_slab_eV": 9.04, "distance_to_its_periodic_image_ang": 9.5, "atoms_from_its_middle_ang": ["Pd 2.42 -1.42 0.04", "Pd 0.16 -0.09 0.38", "Pd 1.81 1.99 -0.08", "Pd -1.03 2.34 -0.15", "Pd -0.82 -2.56 -0.07", "Pd -2.54 -0.26 -0.13"], "nearest_slab_atoms_ang": ["Se 1.01 -2.61 -1.61", "Se 2.75 0.40 -1.61", "Se -0.87 0.49 -1.77", "Se 0.85 3.68 -1.58", "Se -2.77 -2.60 -1.58", "Se -2.70 3.66 -1.57", "Se -4.53 0.49 -1.57", "Pt -0.90 2.66 -3.08", "Pt -2.77 -0.57 -3.07", "Se 4.60 -2.67 -1.53", "Pt 2.78 2.64 -2.91", "Pt -0.91 -3.75 -2.91"]}, "heaped": {"shape": "three-dimensional", "raised_atoms": 1, "distances_between_neighbours_ang": [2.57, 2.63, 2.68, 2.68, 2.69, 2.69, 2.72, 2.74, 2.89, 2.9], "each_atom's_nearest_in_the_slab_ang": ["Se 2.42", "Se 2.49, Se 2.50, Se 2.61, Pt 2.78", "Se 2.49, Se 2.53", "Se 3.35", "Se 2.45, Se 2.49", "Se 2.54, Se 2.57, Se 2.58, Pt 2.90"], "heights_over_the_clean_slab's_highest_atom_but_H_ang": [2.05, 1.3, 1.72, 3.2, 1.64, 1.45], "largest_move_of_a_slab_atom_but_H_ang": 0.16, "bader_charge_e": 0.18, "atoms'_Hirshfeld_moments_muB": [0.0, 0.0, 0.0, 0.0, 0.0, 0.0], "moment_of_the_cell_muB": 0.0, "highest_filled_and_lowest_empty_level_on_the_mesh_from_the_vacuum_eV": [-4.77, -4.67], "binding_within_the_cluster_lifted_off_and_frozen_eV": 11.62, "binding_of_that_frozen_cluster_to_the_slab_eV": 6.84, "distance_to_its_periodic_image_ang": 10.0, "atoms_from_its_middle_ang": ["Pd 1.00 -2.35 0.16", "Pd -1.29 -1.16 -0.59", "Pd -2.19 1.39 -0.17", "Pd -0.07 0.08 1.31", "Pd 2.13 -0.01 -0.25", "Pd 0.43 2.05 -0.45"], "nearest_slab_atoms_ang": ["Se 2.10 -3.16 -1.83", "Se 0.42 -0.01 -2.01", "Se -1.52 -3.25 -1.92", "Se 4.00 0.01 -1.88", "Se -3.28 -0.08 -1.87", "Se -1.45 3.14 -1.84", "Se 2.19 3.18 -1.90", "Pt -1.54 -1.13 -3.36", "Pt 0.36 2.13 -3.34", "Pt 2.23 -1.11 -3.29", "Pt -3.33 2.09 -3.19"]}, "reacted": {"shape": "three-dimensional", "distances_between_neighbours_ang": [2.62, 2.66, 2.7, 2.7, 2.71, 2.73, 2.79, 2.8, 2.88, 3.27], "each_atom's_nearest_in_the_slab_ang": ["Se 2.37, Se 2.48", "Se 2.58, Se 2.61, Se 2.68", "Pt 2.53, Pt 2.54, Pt 2.57", "Se 2.49, Se 2.58, Se 2.66", "Se 2.37, Se 2.47", "Se 2.46, Se 2.63, Se 2.64"], "heights_over_the_clean_slab's_highest_atom_but_H_ang": [1.67, 1.51, -0.21, 1.44, 1.71, 1.37], "slab_bonds_parted": {"Pt–Se": 3}, "largest_move_of_a_slab_atom_but_H_ang": 3.12, "bader_charge_e": 0.51, "atoms'_Hirshfeld_moments_muB": [0.0, 0.0, 0.0, 0.0, 0.0, -0.1], "moment_of_the_cell_muB": 0.0, "highest_filled_and_lowest_empty_level_on_the_mesh_from_the_vacuum_eV": [-5.11, -5.01], "distance_to_its_periodic_image_ang": 9.5, "atoms_from_its_middle_ang": ["Pd 0.28 1.35 0.42", "Pd -2.36 0.67 0.26", "Pd -0.66 -0.34 -1.46", "Pd 1.27 -1.24 0.19", "Pd -1.50 -1.99 0.46", "Pd 2.96 1.55 0.13"], "nearest_slab_atoms_ang": ["Se -0.48 -0.37 1.87", "Se 3.00 -0.38 -1.38", "Se -2.40 -3.40 -1.35", "Se 1.18 2.77 -1.40", "Pt -2.49 -1.41 -2.86", "Pt -0.64 1.77 -2.87", "Pt 1.21 -1.43 -2.84", "Se -2.42 2.68 -1.35", "Se -4.16 -0.30 -1.35", "Se 4.83 2.79 -1.26", "Se 1.21 -3.45 -1.31", "Pt 3.04 1.76 -2.77"]}}, "states_in_HSE06+D3(BJ)": {"flat": {"moment_of_the_cell_muB": 0.0, "highest_filled_and_lowest_empty_level_on_the_mesh_from_the_vacuum_eV": [-5.14, -4.37]}, "heaped": {"moment_of_the_cell_muB": 0.0, "highest_filled_and_lowest_empty_level_on_the_mesh_from_the_vacuum_eV": [-4.99, -4.54]}, "clean slab": {"band_edges_from_the_vacuum_on_a_3x3_mesh_through_Gamma_eV": [-6.08, -4.12]}, "D3's_part_of_heaped_less_flat_which_can_jump_with_coordination_eV": 0.25}, "lone_adatom": {"binding_against_the_free_atom_eV": {"r²SCAN+rVV10": 2.71, "PBEsol": 2.84, "rev-vdW-DF2": 2.46, "HSE06+D3(BJ)": 2.31}, "in_r²SCAN+rVV10": {"each_atom's_nearest_in_the_slab_ang": ["Se 2.51, Se 2.52, Se 2.52, Pt 2.84"], "heights_over_the_clean_slab's_highest_atom_but_H_ang": [1.39], "largest_move_of_a_slab_atom_but_H_ang": 0.12, "bader_charge_e": 0.13, "atoms'_Hirshfeld_moments_muB": [0.0], "moment_of_the_cell_muB": 0.0, "highest_filled_and_lowest_empty_level_on_the_mesh_from_the_vacuum_eV": [-5.38, -4.49]}}, "free_atom's_unpaired_electrons": {"r²SCAN+rVV10": 0.0, "PBEsol": 0.0, "rev-vdW-DF2": 0.0, "HSE06+D3(BJ)": 0.0, "r²SCAN+rVV10 in VASP": 0.0}, "bulk_metal_cohesive_energy_eV": {"r²SCAN+rVV10": 4.44, "PBEsol": 4.44, "rev-vdW-DF2": 4.02}, "clean_slab_in_r²SCAN+rVV10": {"band_edges_from_the_vacuum_on_a_3x3_mesh_through_Gamma_eV": [-5.95, -4.36]}, "other_runs": "Those of the lone adatom, the clean slab and the other references are in this pair's record of two atoms, and each smaller cluster's in its own.", "notes_on_the_results": {"doubts": ["With 2, 3, 5 and 6 Pd a reacted structure lies lower in r²SCAN+rVV10, so the intact ones that the energies use are only metastable."]}, "run_times": ["relaxations with a learned potential, and not DFT, 5 runs (54 atoms): 1 to 23 s each on one shared H100.", "search for a cluster's structures on the learned potential PET-MAD-S v1.6.0 (54 atoms): 303 s on 8 vCPUs (AMD EPYC).", "search for a cluster's structures on the learned potential PET-OMat-S v1.0.0 (54 atoms): 379 s on 8 vCPUs (AMD EPYC).", "r²SCAN+rVV10 points of a first look at a cluster, in our DFT code, 9 runs (54 atoms): 12 to 21 s each on one H100.", "r²SCAN+rVV10 points of a first look at a cluster (first steps chosen on PET-OMat-S v1.0.0, corrected to them), in our DFT code, 9 runs (54 atoms): 17 to 23 s each on one H100.", "r²SCAN+rVV10 points of a first look at a cluster (first steps chosen on PET-MAD-S v1.6.0, corrected to them), in our DFT code, 8 runs (54 atoms): 18 to 24 s each on one H100.", "r²SCAN+rVV10 points that relax a cluster (first steps chosen on PET-OMat-S v1.0.0, corrected to them), in our DFT code, 3 runs (54 atoms): 13 to 20 s each on one H100.", "r²SCAN+rVV10 points that relax a cluster (first steps chosen on PET-MAD-S v1.6.0, corrected to them), in our DFT code, 3 runs (54 atoms): 19 to 29 s each on one H100.", "r²SCAN+rVV10 points that relax a cluster, in our DFT code, 3 runs (54 atoms): 10 to 29 s each on one H100.", "r²SCAN+rVV10 points that relax a cluster, with the search for lower states (first steps chosen on PET-MAD-S v1.6.0, corrected to them), in our DFT code, 2 runs (54 atoms): 50 to 56 s each on one H100.", "r²SCAN+rVV10 points that relax a cluster, with the search for lower states, in our DFT code, 2 runs (54 atoms): 39 s each on one H100.", "r²SCAN+rVV10 points that relax a cluster, with the search for lower states (first steps chosen on PET-OMat-S v1.0.0, corrected to them), in our DFT code (54 atoms): 44 s on one H100.", "PBEsol points that relax a cluster, with the search for lower states, in our DFT code (54 atoms): 20 s on one H100.", "rev-vdW-DF2 points that relax a cluster, with the search for lower states, in our DFT code (54 atoms): 23 s on one H100.", "HSE06+D3(BJ) single point of a cluster on its slab, with the search for lower states, in our DFT code, 2 runs (54 atoms): 57 to 58 s each on one H100.", "r²SCAN+rVV10 single points of a cluster lifted off its slab, with the search for lower states, in our DFT code, 2 runs (6 atoms): 12 to 13 s each on one H100.", "PBEsol points that relax a cluster, with the search for lower states (first steps chosen on PET-MAD-S v1.6.0, corrected to them), in our DFT code (54 atoms): 28 s on one H100.", "rev-vdW-DF2 points that relax a cluster, with the search for lower states (first steps chosen on PET-MAD-S v1.6.0, corrected to them), in our DFT code (54 atoms): 29 s on one H100."]}